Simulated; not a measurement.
{"property": "how strain changes a point defect's energies", "host": "β-Si3N4", "formula": "Si3N4", "defect": "O on a site of N paired with P on a site of Si", "symbol": "O_N–P_Si", "method": "Plane-wave PAW DFT, in a supercell of 168 sites with one k-point away from Γ, Gaussian smearing of 0.01 eV and no symmetry, at 0 K and without vibrations, dispersion or spin–orbit coupling. Each charge starts from its own lowest site, structure and spin, which a search of many sites, rebonded shapes and random moves had found in r²SCAN and HSE06, without strain and with an older build. HSE06 relaxed the atoms to 0.005 eV/Å without strain, and to 0.01 at each strain of the series. DD-r²SCAN and r²SCAN each moved the atoms again, without strain. Each method has its own lattice and elastic constants, and its cutoff's middle is 510 eV in HSE06, 570 eV in DD-r²SCAN and 570 eV in r²SCAN. DD-r²SCAN is a dielectric-dependent global hybrid on r²SCAN, whose 24.8% of exact exchange is the inverse of r²SCAN's optical permittivity. Each relaxed cell was searched for lower electronic states. A strained one starts from the unstrained structure and magnetic order, so another form may come lower under strain. Dipoles come from the stress less the perfect supercell's, averaged over the defect's own symmetry. Charged formation energies have Kumagai and Oba's correction, with r²SCAN's static permittivity and its slope in the strain. Their dipoles take the band edge's own slope, in place of the program's estimated offset.", "known_error": "Against measurements, and as a share of their mean size, HSE06 missed the volumes of 12 dopants in Si, Ge, GaAs and diamond by 20% on average, the pressure shifts of 16 levels in Si, Ge, GaAs and InP by 19%, and the traceless dipoles of 6 defects in Si and diamond by 26%, with every clear sign right. Most of those levels' shifts are largely the band's own. No other host was checked, and so no oxide or nitride.", "definitions": "Strain and stress are positive in tension. The conventional cell's a lies along x and its b in the plane of x and y, and tensors are listed as xx, yy, zz, yz, xz and xy. The elastic dipole is minus the formation energy's slope in the strain, with the atoms' chemical potentials fixed. The relaxation volume is that energy's slope in the pressure, where 1 Å³ is 6.24 meV/GPa. It's the crystal's change of volume at a fixed number of sites. An atom's listed neighbours are only its nearest, and may leave out bonds that are over about a tenth longer. A charged defect's values depend on where its electrons go, and have the Fermi level tied to the valence band's top unless they name the conduction band. Where a strain splits either edge, dipoles and slopes take its mean, while the series takes the highest valence state and the lowest conduction one. Under biaxial strain the crystal is a film on the named plane with a free face, and under uniaxial stress a bar along the named direction with free sides, both by linear elasticity. Slopes are for the printed orientation under each equivalent plane or direction. The series takes at each sign the one that lowers the energy most, as if the defect could turn. Each charge is oriented and turned by itself, so the difference of two charges' printed slopes needn't be a level's. The values hold only for the printed form and its copies under the host's symmetry. Any form on an unlike site or along an unlike bond wasn't strained, though it can lie close in energy and have slopes of the other sign.", "notes": ["At the charge +2: In the search this pair lay above its separated parts at every Fermi level, so it isn't bound, and would last only while they can't move.", "By the search it can also take the charge -4, at which it wasn't strained."], "host_crystal": {"space_group": "P6_3/m", "a_b_c_Å": {"HSE06": [7.598, 7.598, 2.903], "DD-r²SCAN": [7.566, 7.566, 2.892], "r²SCAN": [7.605, 7.605, 2.906]}, "volume_per_atom_Å3": {"HSE06": 10.36, "DD-r²SCAN": 10.24, "r²SCAN": 10.4}, "bulk_modulus_GPa": {"HSE06": 257, "DD-r²SCAN": 269, "r²SCAN": 254}, "elastic_constants_in_HSE06_GPa": {"C11": 439, "C12": 199, "C13": 116, "C33": 571, "C44": 109, "C66": 120}, "band_gap_eV": {"HSE06": 5.78, "DD-r²SCAN": 7.01, "r²SCAN": 4.99}, "gap_under_pressure_meV_per_GPa": {"HSE06": 13.8, "DD-r²SCAN": 14.1, "r²SCAN": 14.4}, "dipole_to_add_per_unit_charge_for_the_conduction_band_in_HSE06_eV": [-4.3, -4.3, 21.1, 0.0, 0.0, 0.0]}, "states": [{"charge": 2, "net_spin_μB": 0, "structure_in_HSE06": {"point_group_within_0.1_Å": "m", "in_words": "One P has 3 N at 1.62 Å and 1 O at 1.71 Å, and lies on a site of Si, which in the perfect crystal has 4 neighbours at a mean 1.73 Å. One O has 1 P at 1.71 Å and 2 Si at 1.87 to 1.88 Å, and lies on a site of N, which in the perfect crystal has 3 neighbours at a mean 1.73 Å.", "nearest_atoms_Å": ["P 0.78 0.34 0.00", "O -0.79 -0.34 0.00", "N 1.51 -0.14 1.37", "N 0.52 1.95 0.00", "N 1.51 -0.14 -1.37", "Si -2.32 0.73 0.00", "Si -1.07 -2.20 0.00"]}, "Bader_charges_and_volumes_in_HSE06": "P +3.62 e and 3.5 Å³; O -1.65 e and 12.1 Å³; the perfect host's N -2.39 e and 15.7 Å³; the perfect host's Si +3.19 e and 3.2 Å³", "elastic_dipole_eV": {"HSE06": [-4.5, -3.3, -6.9, 0.0, 0.0, 0.7], "DD-r²SCAN": [-4.9, -3.7, -7.4, 0.0, 0.0, 0.8], "r²SCAN": [-4.3, -3.2, -6.5, 0.0, 0.0, 0.7]}, "relaxation_volume_Å3": {"HSE06": -3.0, "DD-r²SCAN": -3.1, "r²SCAN": -2.9}, "relaxation_volume_with_the_Fermi_level_at_the_conduction_band_Å3": {"HSE06": 1.4, "DD-r²SCAN": 1.4, "r²SCAN": 1.7}, "slopes_of_the_formation_energy": {"meV_per_%_of_biaxial_strain": {"(0 0 1)": {"HSE06": 50, "DD-r²SCAN": 57, "r²SCAN": 49}}, "meV_per_%_of_strain_under_uniaxial_stress": {"[1 0 0]": {"HSE06": 23, "DD-r²SCAN": 25, "r²SCAN": 22}, "[1 1 0]": {"HSE06": 2, "DD-r²SCAN": 3, "r²SCAN": 1}, "[0 1 0]": {"HSE06": 19, "DD-r²SCAN": 21, "r²SCAN": 19}}}}, {"charge": 0, "net_spin_μB": 0, "structure_in_HSE06": {"point_group_within_0.1_Å": "m", "in_words": "One P lies between the sites, with 3 N at 1.72 to 1.76 Å. One O has 2 Si at 1.63 to 1.64 Å, and lies 0.21 Å from a site of N, which in the perfect crystal has 3 neighbours at a mean 1.73 Å. A site of Si, which in the perfect crystal has 4 neighbours at a mean 1.73 Å, is empty, with 3 N at 1.72 to 1.76 Å and 1 O at 1.94 Å from its middle.", "nearest_atoms_Å": ["P -0.04 -1.58 0.00", "O 0.14 1.75 0.00", "Si -1.25 2.60 0.00", "Si 1.70 2.25 0.00", "N 1.52 -0.85 0.00", "N -0.85 -0.86 -1.39", "N -0.85 -0.86 1.39"]}, "Bader_charges_and_volumes_in_HSE06": "P +2.06 e and 12.0 Å³; O -1.68 e and 13.6 Å³", "elastic_dipole_eV": {"HSE06": [4.6, 3.2, -8.1, 0.0, 0.0, 3.2], "DD-r²SCAN": [5.0, 2.9, -8.8, 0.0, 0.0, 3.3], "r²SCAN": [5.0, 3.0, -8.0, 0.0, 0.0, 3.3]}, "relaxation_volume_Å3": {"HSE06": 0.1, "DD-r²SCAN": 0.0, "r²SCAN": 0.2}, "slopes_of_the_formation_energy": {"meV_per_%_of_biaxial_strain": {"(0 0 1)": {"HSE06": -111, "DD-r²SCAN": -114, "r²SCAN": -112}}, "meV_per_%_of_strain_under_uniaxial_stress": {"[1 0 0]": {"HSE06": -42, "DD-r²SCAN": -48, "r²SCAN": -46}, "[1 1 0]": {"HSE06": -66, "DD-r²SCAN": -67, "r²SCAN": -66}, "[0 1 0]": {"HSE06": 12, "DD-r²SCAN": 16, "r²SCAN": 15}}}}, {"charge": -2, "net_spin_μB": 0, "structure_in_HSE06": {"point_group_within_0.1_Å": "1", "in_words": "One O has 2 Si at 1.63 Å, and lies 0.23 Å from a site of N, which in the perfect crystal has 3 neighbours at a mean 1.73 Å. One P lies between the sites, with 2 N at 1.78 to 1.79 Å and 1 Si at 2.22 Å. A site of Si, which in the perfect crystal has 4 neighbours at a mean 1.73 Å, is empty, with 3 N at 1.79 to 1.92 Å and 1 O at 1.96 Å from its middle.", "nearest_atoms_Å": ["P 1.45 1.01 -0.36", "O -1.63 -0.88 0.18", "Si -1.64 -2.51 0.19", "Si -2.81 0.23 0.18", "N 1.13 -0.46 -1.31", "N -0.12 1.64 0.22", "N 1.03 -0.78 1.77", "Si 0.07 2.49 -1.28"]}, "Bader_charges_and_volumes_in_HSE06": "O -1.68 e and 13.7 Å³; P +0.65 e and 17.3 Å³", "elastic_dipole_eV": {"HSE06": [5.3, 8.1, 12.5, -1.9, -0.8, -0.6], "DD-r²SCAN": [5.3, 8.8, 12.4, -2.0, -0.8, -0.9], "r²SCAN": [5.5, 8.7, 12.3, -1.8, -0.8, -0.9]}, "relaxation_volume_Å3": {"HSE06": 5.3, "DD-r²SCAN": 5.2, "r²SCAN": 5.5}, "relaxation_volume_with_the_Fermi_level_at_the_conduction_band_Å3": {"HSE06": 0.9, "DD-r²SCAN": 0.7, "r²SCAN": 0.9}, "slopes_of_the_formation_energy": {"meV_per_%_of_biaxial_strain": {"(0 0 1)": {"HSE06": -83, "DD-r²SCAN": -92, "r²SCAN": -93}}, "meV_per_%_of_strain_under_uniaxial_stress": {"[1 0 0]": {"HSE06": -4, "DD-r²SCAN": -1, "r²SCAN": -4}, "[1 1 0]": {"HSE06": -26, "DD-r²SCAN": -28, "r²SCAN": -27}, "[0 1 0]": {"HSE06": -42, "DD-r²SCAN": -50, "r²SCAN": -49}}}}], "levels": [{"transition": "(+2/0)", "above_the_valence_band_eV": {"HSE06": 1.81, "DD-r²SCAN": 2.38, "r²SCAN": 1.15}, "growth_of_its_distance_from_the_valence_band_meV_per_GPa": {"HSE06": 10, "DD-r²SCAN": 10, "r²SCAN": 10}, "growth_of_its_distance_from_the_conduction_band_meV_per_GPa": {"HSE06": 4, "DD-r²SCAN": 4, "r²SCAN": 5}}, {"transition": "(0/-2)", "above_the_valence_band_eV": {"HSE06": 4.53, "DD-r²SCAN": 5.16, "r²SCAN": 3.85}, "growth_of_its_distance_from_the_valence_band_meV_per_GPa": {"HSE06": 16, "DD-r²SCAN": 16, "r²SCAN": 17}, "growth_of_its_distance_from_the_conduction_band_meV_per_GPa": {"HSE06": -2, "DD-r²SCAN": -2, "r²SCAN": -2}}], "agreement_of_the_methods": "Each of the defect's volumes and slopes has 3 methods. Of the 17 that aren't close to zero, they agree on every sign, and their range is a median 11% of the largest size. They agree on the order of the charges' volumes.", "series_in_HSE06": {"hydrostatic_pressure": {"volume_change_%": [-1.5, 0.0, 1.5], "pressure_GPa": [3.96, 0.0, -3.74], "band_gap_eV": [5.837, 5.784, 5.731], "charge_+2": {"change_in_formation_energy_meV": [-73, 0, 67], "the_same_at_the_conduction_band_meV": [34, 0, -39], "mean_distance_from_P_to_its_3_nearest_N_Å": [1.618, 1.624, 1.63], "mean_distance_from_O_to_its_1_nearest_P_Å": [1.705, 1.711, 1.716]}, "charge_0": {"change_in_formation_energy_meV": [-3, 0, -9], "mean_distance_from_P_to_its_3_nearest_N_Å": [1.742, 1.75, 1.757], "mean_distance_from_O_to_its_2_nearest_Si_Å": [1.63, 1.634, 1.638]}, "charge_-2": {"change_in_formation_energy_meV": [116, 0, -137], "mean_distance_from_O_to_its_2_nearest_Si_Å": [1.622, 1.626, 1.631], "mean_distance_from_P_to_its_2_nearest_N_Å": [1.78, 1.784, 1.789]}, "(+2/0)_above_the_valence_band_eV": [1.842, 1.808, 1.77], "(0/-2)_above_the_valence_band_eV": [4.592, 4.532, 4.469]}, "biaxial_strain_on_(0 0 1)": {"strain_%": [-2.0, -1.0, 0.0, 1.0, 2.0], "stress_GPa": [-12.24, -6.02, 0.0, 5.8, 11.34], "volume_change_per_unit_strain": 1.59, "band_gap_eV": [5.433, 5.61, 5.784, 5.918, 5.763], "rise_of_the_valence_top_beyond_its_mean_slope_meV": [2, 1, 0, 1, 4], "charge_+2": {"change_in_formation_energy_meV": [-120, -54, 0, 40, 70], "the_same_at_the_conduction_band_meV": [-822, -401, 0, 309, 28], "mean_distance_from_P_to_its_3_nearest_N_Å": [1.613, 1.618, 1.624, 1.63, 1.636], "mean_distance_from_O_to_its_1_nearest_P_Å": [1.69, 1.701, 1.711, 1.718, 1.721]}, "charge_0": {"change_in_formation_energy_meV": [165, 97, 0, -125, -276], "mean_distance_from_P_to_its_3_nearest_N_Å": [1.738, 1.744, 1.75, 1.755, 1.761], "mean_distance_from_O_to_its_2_nearest_Si_Å": [1.621, 1.628, 1.634, 1.641, 1.647]}, "charge_-2": {"change_in_formation_energy_meV": [83, 61, 0, -101, -243], "mean_distance_from_O_to_its_2_nearest_Si_Å": [1.612, 1.619, 1.626, 1.633, 1.64], "mean_distance_from_P_to_its_2_nearest_N_Å": [1.769, 1.776, 1.784, 1.792, 1.801]}, "(+2/0)_above_the_valence_band_eV": [1.95, 1.883, 1.808, 1.725, 1.635], "(0/-2)_above_the_valence_band_eV": [4.491, 4.515, 4.532, 4.544, 4.549]}, "uniaxial_stress_along_[1 0 0]_unless_another_is_named": {"strain_%": [-1.0, 0.0, 1.0], "stress_GPa": [-3.38, 0.0, 3.43], "volume_change_per_unit_strain": 0.46, "band_gap_eV": [5.732, 5.784, 5.831], "charge_+2": {"direction": ["[1 0 0]", null, "[1 1 0]"], "change_in_formation_energy_meV": [-20, 0, 3], "the_same_at_the_conduction_band_meV": [-123, 0, 98], "mean_distance_from_P_to_its_3_nearest_N_Å": [1.623, 1.624, 1.625], "mean_distance_from_O_to_its_1_nearest_P_Å": [1.706, 1.711, 1.714]}, "charge_0": {"direction": ["[0 1 0]", null, "[1 1 0]"], "change_in_formation_energy_meV": [-16, 0, -72], "mean_distance_from_P_to_its_3_nearest_N_Å": [1.751, 1.75, 1.75], "mean_distance_from_O_to_its_2_nearest_Si_Å": [1.632, 1.634, 1.634]}, "charge_-2": {"direction": ["[1 0 0]", null, "[0 1 0]"], "change_in_formation_energy_meV": [-7, 0, -43], "mean_distance_from_O_to_its_2_nearest_Si_Å": [1.626, 1.626, 1.63], "mean_distance_from_P_to_its_2_nearest_N_Å": [1.783, 1.784, 1.791]}, "(+2/0)_above_the_valence_band_eV": [1.81, 1.808, 1.77], "(0/-2)_above_the_valence_band_eV": [4.536, 4.532, 4.547]}}, "run_times": ["HSE06 relaxation and search for lower states of the perfect supercell, in the DFT code (168 atoms): 25 s on one H200.", "HSE06 relaxation and search for lower states, in the DFT code, 3 runs (168 atoms): 22 to 24 s each on one H200.", "HSE06 relaxations and searches for lower states under strain of the perfect supercell, in the DFT code, 4 runs (168 atoms): 36 to 72 s each on one H200.", "HSE06 relaxations and searches for lower states under strain of the perfect supercell, in the DFT code (168 atoms): 38 s on one H100.", "HSE06 relaxations and searches for lower states under strain, in the DFT code, 3 runs (168 atoms): 123 to 139 s each on one H200.", "DD-r²SCAN relaxation and search for lower states of the perfect supercell, in the DFT code (168 atoms): 33 s on one H100.", "DD-r²SCAN relaxation and search for lower states, in the DFT code, 3 runs (168 atoms): 29 to 32 s each on one H200.", "r²SCAN relaxation and search for lower states of the perfect supercell, in the DFT code (168 atoms): 95 s on 8 vCPUs (AMD EPYC).", "r²SCAN relaxation and search for lower states, in the DFT code, 3 runs (168 atoms): 148 to 334 s each on 8 vCPUs (Intel Xeon)."]}